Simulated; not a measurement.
{"material": "Pm-3m LaPd₃(100) on F-43m AlP(110)", "family": "metals on semiconductors and insulators", "design": {"substrate": "AlP", "film": "LaPd3", "fit": 1}, "method": "One abrupt interface between two stoichiometric slabs in vacuum, at 0 K, with the film strained to the substrate. Indices are on the axes of each space group's standard setting. Each crystal was relaxed beforehand in r²SCAN+rVV10 in VASP. The learned potential PET-MAD ranked its faces and endings, and with D3 chose the arrangement, and but for magnetic metals and some other magnets set the film's thinning and inner displacements and each slab's far face, which DFT holds as they are. r²SCAN+rVV10 in our DFT code (PAW, 480 eV, dipole correction) relaxed up to 6 Å on each side of the interface, and the same atoms of each slab alone, for up to three pairs of endings. The values are those of the pair with the highest work of separation less the cost of its two cuts, which is the potential's less what the bare slabs gain in DFT. Band edges are those of the unstrained bulk crystals in HSE06, plus any spin–orbit shift from r²SCAN in VASP, lined up by the atoms' potentials in each slab's middle, and followed to the interface along any field there.", "check_against_measurements": {"summary": "The barriers were compared with published measurements on 249 pairs, whatever face was measured and with a pair's two barriers related by its measured gap, and were 0.45 eV off for electrons and 0.53 for holes (root mean square), with the largest misses on wide gaps. Their differences between two substrates under one metal beat predicting none, though for electrons only narrowly without the gaps of over 5 eV, but those between two metals on one substrate didn't: they were 0.44 eV off against 0.38, though 70% of those measured at 0.2 eV or more had the right sign. The works were compared with those of 62 pairs, mostly from liquid drops on ceramics or glass and then raised by 28% (the median by which the solid metals' calculated surface energies exceed their liquids' measured surface tensions), and were 0.76 J/m² too high on average, most of all on nitrides, SiC and diamond, and their differences were worse than predicting none (1.04 against 0.54 J/m²). The dipole is unchecked. Where two metals' barriers were calculated to differ by 0.65 eV or more, the measured difference was typically a third of that, so a ranking of metals is the calculation's, and may not hold in real contacts. The 25 electron barriers that were calculated at 0.6 eV or less, with 1.5 eV or more for holes, were 0.5 eV too low on average. About a fifth of the library was added after this comparison: most of its magnets, ordered alloys and semimetals, every crystal of over 24 atoms, and those with Pr, Nd or a noble gas. Eleven electron barriers with those metals, seven of them Cr's, were then 0.77 eV off, or 0.43 without Cr on BN, which was 2.2 eV too low. Three more were stopped unfinished.", "properties": {"electron barrier": {"bar": "missed, with an error in a change of substrate of 0.63 eV, against a bar of 0.40 and 1.31 for predicting no change", "least_change_taken_as_resolved": "0.65 eV"}, "hole barrier": {"bar": "missed, with an error in a change of substrate of 0.80 eV, against a bar of 0.40 and 1.71 for predicting no change", "least_change_taken_as_resolved": "0.8 eV"}}, "failed": {"a barrier's change between two metals on one substrate": "an error of 0.44 eV, against a bar of 0.40 and 0.38 for predicting no change", "work of separation": "an error in a change of 1.04 J/m², against a bar of 0.45 and 0.54 for predicting no change"}}, "known_limit": "Against measurements of liquid metals on crystals with a gap, this method's works of separation did worse than predicting no change. They are those of ideal, clean faces, and can be many times the measured ones, above all on diamond, SiC and nitrides. Our DFT code often warns that a k-mesh, which is shifted off Γ, lacks the crystal's symmetry. For 107 bulk crystals with that warning, the HSE06 gaps were within 0.1 eV of VASP's. Its effect on the slabs is untested.", "warnings": ["Nothing tests how far the two crystals would react in time, or whether this interface could be grown. Other faces, endings or oxygen contents can give very different values."], "caution": "Some of these results are doubtful; see the notes after them.", "substrate": {"formula": "AlP", "space_group": "F-43m", "lattice_lengths_A": [5.464, 5.464, 5.464], "face": "(110)", "cells_in_the_ending": 1, "outer_planes_before_relaxing": "AlP, AlP at 1.9 Å", "on_the_relaxed_bare_face": "each element's outermost atom lies at a depth of 0.0 Å for P and 0.6 Å for Al", "hse06_gap_eV": 2.27, "r2scan_rvv10_gap_without_spin_orbit_coupling_eV": 1.86, "spin_orbit_coupling_included": false, "bare_ionisation_energy_eV": 6.29, "bare_electron_affinity_eV": 4.03}, "film": {"formula": "LaPd3", "space_group": "Pm-3m", "lattice_lengths_A": [4.184, 4.184, 4.184], "face": "(100)", "cells_in_the_ending": 1, "outer_planes_before_relaxing": "Pd₂, LaPd at 2.1 Å", "on_the_relaxed_bare_face": "each element's outermost atom lies at a depth of 0.0 Å for Pd and 1.9 Å for La", "note": "The lattice lengths are the unstrained crystal's, and the bare levels the strained film's.", "bare_work_function_eV": 4.74}, "fit": "6 cells of LaPd₃(100) on 5 of AlP(110), with [012] along [1-11], in 105.5 Å² and 172 atoms; the film is strained by +3.2% and −2.7% in the plane and −0.1% along its normal", "values": {"electron_barrier_eV": 0.87, "hole_barrier_eV": 1.4, "work_of_separation_J_per_m2": 2.53, "shortest_distance_across_A": 2.29, "interface_dipole_eV": -0.15}, "standard_errors": {}, "definitions": {"electron_barrier_eV": "The substrate's conduction edge less the Fermi level.", "hole_barrier_eV": "The Fermi level less the substrate's valence edge.", "work_of_separation_J_per_m2": "The energy to part the interface into two relaxed slabs, with the film still strained.", "shortest_distance_across_A": "The shortest distance between an atom of the substrate and one of the film.", "interface_dipole_eV": "How far joining raises the film's levels against the substrate's, from where a common vacuum level puts them."}, "search": ["the learned potential PET-MAD, with D3's dispersion, relaxed 32 placings of 2 pairs of endings, and has a work of separation of 2.62 J/m² for this one", "AlP ends, before relaxing and in one cell of its face, in AlP, AlP at 1.9 Å", "LaPd₃ ends, before relaxing and in one cell of its face, in Pd₂, LaPd at 2.1 Å"], "other_endings": ["in the same DFT with LaPd₃ ending in LaPd, Pd₂ at 2.1 Å, which ranks 0.94 J/m² behind: electron barrier 0.54 eV, hole barrier 1.72 eV, dipole −1.50 eV and work of separation 1.61 J/m², with a bare work function of 3.08 eV for LaPd₃ and Pd–P nearest across (its joined cell's furthest atom, of Al, moved 1.21 Å; less sure, for a rearranged joined cell)"], "bonding": "shortest distance across 2.29 Å (Pd–P, the film's atom first); contacts within 1.17 times their covalent radii and 0.7 Å of both atoms' shortest: Pd–P 17.1 per nm² at 2.29–2.82 Å, Pd–Al 19.0 per nm² at 2.41–2.84 Å", "structure": {"cell_A": [[-7.727, 5.464, 0.0], [-3.863, -10.927, 0.0], [0.0, 0.0, 43.2]], "symbols": "Al P Al P Al P Al P Al P Al P Al P Al P Al P Al P Al P Al P Al P Al P Al P Al P Al P Al P Al P Al P Al P Al P Al P Al P Al P Al P Al P Al P Al P Al P Al P Al P Al P Al P Al P Al P Al P Al P Al P Al P Al P Al P Al P Al P Al P Al P Al P Al P Al P Al P La Pd Pd Pd La Pd Pd Pd La Pd Pd Pd La Pd Pd Pd La Pd Pd Pd La Pd Pd Pd La Pd Pd Pd La Pd Pd Pd La Pd Pd Pd La Pd Pd Pd La Pd Pd Pd La Pd Pd Pd La Pd Pd Pd La Pd Pd Pd La Pd Pd Pd La Pd Pd Pd La Pd Pd Pd La Pd Pd Pd", "substrate_atoms": 100, "positions_from_the_learned_potential_A": [[-5.8, -3.14, 7.29], [-7.73, -4.24, 6.69], [-7.73, -5.46, 8.71], [-5.8, -1.36, 8.8], [-5.79, -2.75, 10.74], [-7.73, -4.12, 10.7], [-7.73, -5.46, 12.65], [-5.8, -1.37, 12.65], [-5.8, -2.73, 14.58], [-7.73, -4.1, 14.58], [-7.73, -5.46, 16.51], [-5.8, -1.37, 16.51], [-5.8, -2.73, 18.44], [-7.73, -4.1, 18.44], [-7.77, -5.47, 20.37], [-5.79, -1.39, 20.45], [-5.78, -2.89, 22.31], [-7.82, -4.09, 22.27], [-8.23, -4.45, 24.59], [-5.76, -2.61, 24.68], [-5.8, 2.33, 7.29], [-7.73, 1.22, 6.69], [-7.73, 0.0, 8.71], [-5.8, 4.1, 8.8], [-5.79, 2.72, 10.74], [-7.73, 1.34, 10.7], [-7.73, 0.0, 12.65], [-9.66, -6.83, 12.65], [-5.8, 2.73, 14.58], [-7.73, 1.37, 14.58], [-7.73, 0.0, 16.51], [-9.66, -6.83, 16.51], [-5.8, 2.73, 18.44], [-7.73, 1.37, 18.44], [-7.72, -0.01, 20.38], [-5.83, 4.11, 20.34], [-5.8, 2.67, 22.18], [-7.69, 1.27, 22.39], [-7.16, 0.3, 24.56], [-5.8, 3.85, 24.23], [-1.94, -3.14, 7.29], [-3.87, -4.24, 6.69], [-3.86, -5.46, 8.71], [-1.93, -1.36, 8.8], [-1.93, -2.75, 10.74], [-3.86, -4.12, 10.7], [-3.86, -5.46, 12.65], [-1.93, -1.37, 12.65], [-1.93, -2.73, 14.58], [-3.86, -4.1, 14.58], [-3.86, -5.46, 16.51], [-1.93, -1.37, 16.51], [-1.93, -2.73, 18.44], [-3.86, -4.1, 18.44], [-3.84, -5.47, 20.32], [-1.91, -1.4, 20.42], [-1.94, -2.69, 22.42], [-3.79, -4.14, 22.23], [-3.81, -5.34, 24.25], [-2.48, -1.33, 24.47], [-5.8, -8.6, 7.29], [-3.87, 1.22, 6.69], [-3.86, 0.0, 8.71], [-5.8, -6.83, 8.8], [-5.79, -8.21, 10.74], [-3.86, 1.34, 10.7], [-3.86, 0.0, 12.65], [-5.8, -6.83, 12.65], [-5.8, -8.2, 14.58], [-3.86, 1.37, 14.58], [-3.86, 0.0, 16.51], [-5.8, -6.83, 16.51], [-5.8, -8.2, 18.44], [-3.86, 1.37, 18.44], [-3.83, -0.04, 20.37], [-5.8, -6.78, 20.34], [-5.82, -8.12, 22.25], [-3.84, 1.42, 22.22], [-3.79, 0.88, 24.51], [-5.78, -6.76, 24.2], [-9.66, -3.14, 7.29], [-3.87, -9.7, 6.69], [-3.86, -10.92, 8.71], [-9.66, -1.36, 8.8], [-9.66, -2.75, 10.74], [-3.86, -9.59, 10.7], [0.0, 0.0, 12.65], [-9.66, -1.37, 12.65], [-9.66, -2.73, 14.58], [-3.86, -9.56, 14.58], [0.0, 0.0, 16.51], [-9.66, -1.37, 16.51], [-9.66, -2.73, 18.44], [-3.86, -9.56, 18.44], [-0.02, -0.0, 20.33], [-9.65, -1.34, 20.33], [-9.67, -2.63, 22.28], [-3.88, -9.49, 22.19], [-11.44, -5.44, 24.01], [-9.78, -1.58, 24.43], [-3.25, 2.24, 36.51], [-6.15, 3.15, 36.13], [-8.08, -6.87, 34.33], [-5.18, 1.33, 34.3], [-3.26, 2.24, 32.19], [-6.15, 3.15, 32.2], [-8.04, -6.88, 30.13], [-5.2, 1.34, 30.19], [-3.36, 2.14, 27.93], [-6.14, 3.15, 28.34], [-7.75, -6.74, 25.5], [-5.68, 2.02, 25.73], [-5.18, -3.22, 36.51], [-8.08, -2.32, 36.13], [-6.15, -1.4, 34.33], [-7.12, -4.14, 34.3], [-5.19, -3.23, 32.19], [-8.09, -2.32, 32.2], [-6.14, -1.37, 30.19], [-7.06, -4.19, 30.17], [-5.25, -3.16, 28.01], [-8.08, -2.26, 28.48], [-5.17, -0.68, 25.8], [-7.82, -2.05, 25.7], [-7.11, 0.42, 36.51], [-2.28, -4.14, 36.13], [-8.08, 2.24, 34.33], [-9.05, -0.5, 34.3], [-7.12, 0.41, 32.19], [-2.29, -4.14, 32.2], [-8.12, 2.26, 30.11], [-9.13, -0.42, 30.17], [-7.16, 0.45, 27.93], [-2.36, -4.12, 28.21], [-8.19, 2.88, 24.53], [-9.39, 0.44, 25.7], [-1.32, -1.4, 36.51], [-4.22, -0.5, 36.13], [-2.29, 0.42, 34.33], [-3.25, -2.32, 34.3], [-1.33, -1.41, 32.19], [-4.22, -0.5, 32.2], [-2.19, 0.39, 30.08], [-3.23, -2.34, 30.17], [-1.43, -1.52, 27.75], [-4.22, -0.5, 28.39], [-1.59, 0.53, 25.63], [-3.57, -3.08, 25.59], [-9.05, -5.05, 36.51], [-4.22, -9.6, 36.13], [-10.01, -3.22, 34.33], [-7.12, 4.97, 34.3], [-9.05, -5.05, 32.19], [-4.22, -9.6, 32.2], [-10.11, -3.22, 30.11], [-7.15, 5.0, 30.09], [-8.87, -4.93, 28.0], [-4.17, -9.66, 28.05], [-10.42, -3.55, 25.55], [-6.76, 4.74, 26.24], [-3.25, -6.87, 36.51], [-6.15, -5.96, 36.13], [-4.22, -5.05, 34.33], [-5.18, -7.78, 34.3], [-3.26, -6.87, 32.19], [-6.15, -5.96, 32.2], [-4.25, -5.08, 30.08], [-5.15, -7.83, 30.05], [-3.15, -6.82, 27.79], [-6.15, -6.04, 28.16], [-5.88, -4.76, 25.63], [-5.17, -7.83, 26.11]], "relaxed_positions_A": [[-5.8, -3.14, 7.29], [-7.73, -4.24, 6.69], [-7.73, -5.46, 8.71], [-5.8, -1.36, 8.8], [-5.79, -2.75, 10.74], [-7.73, -4.12, 10.7], [-7.73, -5.46, 12.65], [-5.8, -1.37, 12.65], [-5.8, -2.73, 14.58], [-7.73, -4.1, 14.58], [-7.73, -5.46, 16.51], [-5.8, -1.37, 16.51], [-5.8, -2.73, 18.44], [-7.73, -4.1, 18.44], [-7.77, -5.46, 20.38], [-5.78, -1.4, 20.45], [-5.78, -2.89, 22.33], [-7.83, -4.08, 22.28], [-8.31, -4.53, 24.56], [-5.72, -2.55, 24.69], [-5.8, 2.33, 7.29], [-7.73, 1.22, 6.69], [-7.73, 0.0, 8.71], [-5.8, 4.1, 8.8], [-5.79, 2.72, 10.74], [-7.73, 1.34, 10.7], [-7.73, 0.0, 12.65], [-9.66, -6.83, 12.65], [-5.8, 2.73, 14.58], [-7.73, 1.37, 14.58], [-7.73, 0.0, 16.51], [-9.66, -6.83, 16.51], [-5.8, 2.73, 18.44], [-7.73, 1.37, 18.44], [-7.71, -0.01, 20.39], [-5.83, 4.11, 20.35], [-5.81, 2.67, 22.19], [-7.69, 1.25, 22.41], [-7.19, 0.26, 24.58], [-5.86, 3.85, 24.24], [-1.94, -3.14, 7.29], [-3.87, -4.24, 6.69], [-3.86, -5.46, 8.71], [-1.93, -1.36, 8.8], [-1.93, -2.75, 10.74], [-3.86, -4.12, 10.7], [-3.86, -5.46, 12.65], [-1.93, -1.37, 12.65], [-1.93, -2.73, 14.58], [-3.86, -4.1, 14.58], [-3.86, -5.46, 16.51], [-1.93, -1.37, 16.51], [-1.93, -2.73, 18.44], [-3.86, -4.1, 18.44], [-3.85, -5.46, 20.34], [-1.91, -1.42, 20.44], [-1.94, -2.71, 22.46], [-3.79, -4.16, 22.27], [-3.86, -5.38, 24.31], [-2.54, -1.32, 24.46], [-5.8, -8.6, 7.29], [-3.87, 1.22, 6.69], [-3.86, 0.0, 8.71], [-5.8, -6.83, 8.8], [-5.79, -8.21, 10.74], [-3.86, 1.34, 10.7], [-3.86, 0.0, 12.65], [-5.8, -6.83, 12.65], [-5.8, -8.2, 14.58], [-3.86, 1.37, 14.58], [-3.86, 0.0, 16.51], [-5.8, -6.83, 16.51], [-5.8, -8.2, 18.44], [-3.86, 1.37, 18.44], [-3.84, -0.05, 20.38], [-5.8, -6.78, 20.35], [-5.84, -8.1, 22.29], [-3.84, 1.43, 22.22], [-3.81, 0.8, 24.48], [-5.85, -6.72, 24.23], [-9.66, -3.14, 7.29], [-3.87, -9.7, 6.69], [-3.86, -10.92, 8.71], [-9.66, -1.36, 8.8], [-9.66, -2.75, 10.74], [-3.86, -9.59, 10.7], [0.0, 0.0, 12.65], [-9.66, -1.37, 12.65], [-9.66, -2.73, 14.58], [-3.86, -9.56, 14.58], [0.0, 0.0, 16.51], [-9.66, -1.37, 16.51], [-9.66, -2.73, 18.44], [-3.86, -9.56, 18.44], [-0.03, 0.0, 20.34], [-9.66, -1.33, 20.32], [-9.67, -2.62, 22.27], [-3.9, -9.47, 22.19], [-11.43, -5.35, 24.06], [-9.78, -1.59, 24.42], [-3.22, 2.24, 36.54], [-6.12, 3.15, 36.15], [-8.05, -6.86, 34.35], [-5.15, 1.33, 34.33], [-3.23, 2.24, 32.22], [-6.12, 3.15, 32.23], [-8.01, -6.87, 30.15], [-5.2, 1.35, 30.2], [-3.34, 2.14, 27.96], [-6.11, 3.17, 28.34], [-7.8, -6.77, 25.61], [-5.69, 1.98, 25.69], [-5.15, -3.22, 36.54], [-8.05, -2.31, 36.15], [-6.12, -1.4, 34.35], [-7.08, -4.13, 34.33], [-5.16, -3.22, 32.22], [-8.05, -2.31, 32.23], [-6.14, -1.38, 30.22], [-7.02, -4.19, 30.18], [-5.2, -3.18, 28.03], [-8.06, -2.25, 28.49], [-5.15, -0.68, 25.88], [-7.82, -2.13, 25.7], [-7.08, 0.42, 36.54], [-2.25, -4.13, 36.15], [-8.05, 2.24, 34.35], [-9.02, -0.49, 34.33], [-7.09, 0.42, 32.22], [-2.26, -4.14, 32.23], [-8.08, 2.26, 30.14], [-9.1, -0.42, 30.18], [-7.15, 0.49, 27.93], [-2.32, -4.12, 28.21], [-8.26, 2.89, 24.64], [-9.39, 0.37, 25.73], [-1.29, -1.4, 36.54], [-4.18, -0.49, 36.15], [-2.25, 0.42, 34.35], [-3.22, -2.31, 34.33], [-1.3, -1.4, 32.22], [-4.19, -0.49, 32.23], [-2.17, 0.4, 30.12], [-3.19, -2.35, 30.19], [-1.42, -1.51, 27.79], [-4.21, -0.5, 28.45], [-1.6, 0.53, 25.66], [-3.55, -3.13, 25.59], [-9.01, -5.04, 36.54], [-4.18, -9.6, 36.15], [-9.98, -3.22, 34.35], [-7.08, 4.97, 34.33], [-9.02, -5.05, 32.22], [-4.19, -9.6, 32.23], [-10.07, -3.22, 30.14], [-7.1, 5.0, 30.12], [-8.84, -4.91, 28.01], [-4.15, -9.65, 28.08], [-10.42, -3.54, 25.63], [-6.78, 4.75, 26.26], [-3.22, -6.86, 36.54], [-6.12, -5.96, 36.15], [-4.19, -5.04, 34.35], [-5.15, -7.78, 34.33], [-3.23, -6.87, 32.22], [-6.12, -5.96, 32.23], [-4.21, -5.08, 30.11], [-5.13, -7.82, 30.07], [-3.15, -6.84, 27.84], [-6.11, -6.03, 28.15], [-6.01, -4.68, 25.62], [-5.19, -7.83, 26.12]], "largest_force_eV_per_A": 0.045}, "notes_on_the_results": {"warnings": ["The joined cell has rearranged, moving an atom of P in AlP by 1.3 Å and an atom of Pd in LaPd₃ by 2.1 Å, and another search could end elsewhere.", "The crystals have begun to react or mix, and the values include that. These atoms have lost at least half of their shortest bonds to their own crystal, and are bonded to the other: 1 P of AlP (from Al to Pd) and 1 Al of AlP (from P to Pd).", "Alone, the slab of LaPd₃ has rearranged, moving an atom of Pd by 1.7 Å, much as in the joined cell. Its bare levels are that slab's, and the work is measured against it."]}, "run_times": ["structure search with the learned potential PET-MAD and D3 (172 atoms): 463 s on 16 vCPUs (AMD EPYC).", "r²SCAN+rVV10 potentials and edges of a bulk crystal in our DFT code (2 atoms): 12 s on 16 vCPUs (AMD EPYC).", "HSE06 band edges of a bulk crystal in our DFT code (2 atoms): 4 s on 16 vCPUs (AMD EPYC).", "r²SCAN+rVV10 relaxation of a slab in our DFT code, 5 runs (72 to 172 atoms): 26 to 495 s each on 16 vCPUs (AMD EPYC, Intel Xeon).", "r²SCAN+rVV10 single point of a slab in our DFT code, 5 runs (72 to 172 atoms): 55 to 501 s each on 16 vCPUs (AMD EPYC)."]}